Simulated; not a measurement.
{"series": "Thermal ALD from Co(iPr-dad)2 and Si2H6", "what_changes": "the film or its face", "about": "These values are gathered from the members' own records, and the series may have further members that aren't given here. A pair of members is compared in the methods that have both. The methods disagree on it if two put it in opposite orders, each by more than any stated margin, and it's otherwise too close to tell if one is within that margin. Signs are counted likewise. A percentage is null where the mean size is within the margin. Agreement between methods doesn't show that they're right.", "quantities": [{"quantity": "the lowest temperature at which one dose of the precursor by itself leaves a C atom a nm² in broken ligands, in K", "methods_and_checks": ["Our own mean-field simulations of thermal ALD on one face of the film, every 25 °C from 50 to 650 °C, with rate constants from plane-wave DFT: rev-vdW-DF2's structures and vibrations, and each functional's single points. Doses are 10 Pa of the precursor for 2 s and 100 Pa of each co-reactant for 10 s. optB88-vdW is close kin to rev-vdW-DF2, and RPBE has no dispersion, which can give a molecule a false barrier to landing. The model has only the film's own surface and buries free carbon only where a quantity says so, so it can miss the decomposition that ends a real window. It assumes that by-products never return, so that an uphill cycle can run, that a dose of Si or B limits itself, and that just one layer of a compound film can react in a cycle, and mixes freely. It also assumes that H and a co-reactant's own species don't crowd the precursor's, though in DFT's layers they do. Many windows rest on that, so a note gives rev-vdW-DF2's value with shared crowding where it differs. Each cycle has its own list of steps, whose choice can change a carbon-bearing precursor's growth hundreds of times, and decide whether there is any. A full layer can jam, since a step's products need their whole size in it, which can give a false lack of growth. Growth can be very sensitive to those sizes: making one residue 7% smaller cut one cycle's a hundredfold, and giving fragments that differ only in H their own sizes, in place of one, moved some onsets by over 200 K, in several functionals alike. Growth counts as the film's where it's near its composition, the precursor doesn't go on depositing with its residues, and no one foreign solid stays favoured, with over one atom a nm² of its foreign elements on the face, through all the doses (in unlimited growth, the precursor's) of the last cycle, or of most of the last ones where they swing. One usually is after some dose, so a real film may be impure. Growth doesn't count as self-limited where a longer dose of the precursor, or of a co-reactant with Al or Zn, was found to raise the deposit steeply, to several layers. All four functionals put every checked deposition from a halide, a carbonyl or RuO4 too far uphill, by about half of its enthalpy's mean size, so a lack of growth, or etching, may be false even where they agree. This model missed our pass mark against published processes (70% of each outcome right, and temperatures within 50 K, better than guessing their median and 75% in order). So did an earlier version, whose cases guided its changes. It ran at its own doses, on flat faces, and is fitted to no case, but wasn't built blind to any. Growth counted, self-limited or not, at any temperature that the paper tried, unless one foreign solid stayed favoured. The figures are rev-vdW-DF2's. Its new cases are too few for a pass. Of 6 processes that grew the metal, it grew it in 3, but all of those are just old cases with one more dose. In 6 that grew an oxide or a nitride, it grew no metal, but nothing else either. For 7 precursors, its temperatures of decomposition were a mean 219 K from the published ones (42% of the absolute temperature; +162 K with its sign), or 120 K (23%; +40 K) if their carbon can become graphite, against 85 K for guessing their median. Many of the published ones are only upper bounds, and one is disputed. On the old cases, which are no test of the changes, it grew the metal in 19 of the 24 that did (RPBE in 4, and rev-vdW-DF2 in 2 if every adsorbate crowds every other), and wrongly in 3 of the 11 that didn't. It was off by 78 K (16%; +58 K) in 18 lowest reported temperatures of growth, against 47 K for guessing, and by 267 K (50%; +255 K) in 8 of decomposition, or 126 K (24%; +37 K) with graphite, against 86 K. Temperatures outside 50 to 650 °C count as those ends, and without graphite 9 of the 15 precursors didn't decompose below 650 °C. Most of the processes that grew the metal burn the ligands of Ru, Rh or Ir, and none confirms the model's growth from a chloride, or of a silicide or an aluminide. The model also missed our pass mark on published processes for Co, Cu, Ni, Pt, W and four nitrides, with no silicide or aluminide among them. They were listed beforehand, but the model was then changed after runs on closely related cycles, and a few weren't calculated. In rev-vdW-DF2 it grew the metal in 13 of 15 that did (7 if every adsorbate crowds every other, and 4 in RPBE), though two of those were only a Cu precursor's own decomposition. The count stayed at 13 until more of nitrogen's steps were added, which made it 14, but that came after these results had been seen, so the gain is no test. It grew the metal in just 2 of 12 more that had been set aside as poorer tests. It grew a conducting nitride in 2 of 10 that did, and only from 450 °C. Of 28 that gave an oxide, another nitride or nothing, it wrongly grew the conductor in 11 (4 with that crowding), and nothing in 14. With O₂ or O₃ as the only co-reactant, all 12 processes of Co, Cu, Ni and W really gave oxides, but it gave the metal in 7. It was off by a mean 122 K (23% of the absolute temperature; +89 K with its sign) in 11 lowest reported temperatures of growth, most of all on the nitrides, against 79 K for guessing their median. In 11 temperatures of decomposition, many only bounds and none on Cu or Ni, it was off by 264 K (51%; +264 K), or 135 K (26%; +84 K) with graphite, against 66 K. Those figures count as 650 °C the 2 that didn't grow below that, and the 7 that didn't decompose (1 with graphite)."], "members": [{"member": "CoSi(100)", "note": "None up to 923 K in RPBE. Perhaps lower in rev-vdW-DF2, r²SCAN+rVV10 and optB88-vdW. At 525 to 550 °C in optB88-vdW the deposit rises in step with the precursor's dose, though the precursor alone deposits almost nothing. That run has only the shared steps, and may crowd the precursor's own O, N or Si differently, so either result may be false. The precursor's carbon has no sink in the model's main runs, so any that stays shuts the face, and limits the growth by assumption. A lack of deposition by the precursor alone, or a window's upper end, is therefore no sign that it's stable. In the other limit, if its carbon can also become graphite with no barrier, which may be too easy, the precursor alone first goes on depositing at 275 °C in rev-vdW-DF2. Only bare C atoms and chains become graphite, so any other fragments can jam the face, and delay that by over 100 K.", "rev-vdW-DF2": 323.0, "r²SCAN+rVV10": 323.0, "optB88-vdW": 323.0}, {"member": "CoSi₂(110)", "note": "None up to 923 K in RPBE. Perhaps lower in rev-vdW-DF2, r²SCAN+rVV10 and optB88-vdW. The precursor's carbon has no sink in the model's main runs, so any that stays shuts the face, and limits the growth by assumption. A lack of deposition by the precursor alone, or a window's upper end, is therefore no sign that it's stable. In the other limit, if its carbon can also become graphite with no barrier, which may be too easy, the precursor alone first goes on depositing at 500 °C in rev-vdW-DF2. Only bare C atoms and chains become graphite, so any other fragments can jam the face, and delay that by over 100 K.", "rev-vdW-DF2": 323.0, "r²SCAN+rVV10": 323.0, "optB88-vdW": 323.0}, {"member": "CoSi₂(111)", "note": "None up to 923 K in RPBE. Perhaps lower in rev-vdW-DF2, r²SCAN+rVV10 and optB88-vdW. Any metal from the precursor by itself grows at this compound face's rates, though it would soon cover the face, so such growth may be false. The precursor's carbon has no sink in the model's main runs, so any that stays shuts the face, and limits the growth by assumption. A lack of deposition by the precursor alone, or a window's upper end, is therefore no sign that it's stable. In the other limit, if its carbon can also become graphite with no barrier, which may be too easy, the precursor alone still stops up to 650 °C in rev-vdW-DF2. Other residues, or fragments that don't reach bare C, can still shut the face, so that is no sign of stability either.", "rev-vdW-DF2": 323.0, "r²SCAN+rVV10": 323.0, "optB88-vdW": 323.0}], "agreement": {"margin": 25.0, "all methods": {"on_each_member's_sign": {"agree": 3, "disagree": 0}, "on_each_pair's_order": {"agree": 0, "disagree": 0, "too_close_to_tell": 3}}, "r²SCAN+rVV10 against rev-vdW-DF2": {"on_each_member's_sign": {"agree": 3, "disagree": 0}, "on_each_pair's_order": {"agree": 0, "disagree": 0, "too_close_to_tell": 3}, "mean_difference": 0.0, "mean_absolute_difference_as_percent_of_the_mean_size": 0.0, "mean_absolute_difference_in_changes_between_members_as_percent_of_their_mean_size": null}, "optB88-vdW against rev-vdW-DF2": {"on_each_member's_sign": {"agree": 3, "disagree": 0}, "on_each_pair's_order": {"agree": 0, "disagree": 0, "too_close_to_tell": 3}, "mean_difference": 0.0, "mean_absolute_difference_as_percent_of_the_mean_size": 0.0, "mean_absolute_difference_in_changes_between_members_as_percent_of_their_mean_size": null}}}, {"quantity": "the lowest temperature at which the precursor by itself goes on depositing if its carbon can also become graphite with no barrier, in K", "methods_and_checks": ["Our own mean-field simulations of thermal ALD on one face of the film, every 25 °C from 50 to 650 °C, with rate constants from plane-wave DFT: rev-vdW-DF2's structures and vibrations, and each functional's single points. Doses are 10 Pa of the precursor for 2 s and 100 Pa of each co-reactant for 10 s. optB88-vdW is close kin to rev-vdW-DF2, and RPBE has no dispersion, which can give a molecule a false barrier to landing. The model has only the film's own surface and buries free carbon only where a quantity says so, so it can miss the decomposition that ends a real window. It assumes that by-products never return, so that an uphill cycle can run, that a dose of Si or B limits itself, and that just one layer of a compound film can react in a cycle, and mixes freely. It also assumes that H and a co-reactant's own species don't crowd the precursor's, though in DFT's layers they do. Many windows rest on that, so a note gives rev-vdW-DF2's value with shared crowding where it differs. Each cycle has its own list of steps, whose choice can change a carbon-bearing precursor's growth hundreds of times, and decide whether there is any. A full layer can jam, since a step's products need their whole size in it, which can give a false lack of growth. Growth can be very sensitive to those sizes: making one residue 7% smaller cut one cycle's a hundredfold, and giving fragments that differ only in H their own sizes, in place of one, moved some onsets by over 200 K, in several functionals alike. Growth counts as the film's where it's near its composition, the precursor doesn't go on depositing with its residues, and no one foreign solid stays favoured, with over one atom a nm² of its foreign elements on the face, through all the doses (in unlimited growth, the precursor's) of the last cycle, or of most of the last ones where they swing. One usually is after some dose, so a real film may be impure. Growth doesn't count as self-limited where a longer dose of the precursor, or of a co-reactant with Al or Zn, was found to raise the deposit steeply, to several layers. All four functionals put every checked deposition from a halide, a carbonyl or RuO4 too far uphill, by about half of its enthalpy's mean size, so a lack of growth, or etching, may be false even where they agree. This model missed our pass mark against published processes (70% of each outcome right, and temperatures within 50 K, better than guessing their median and 75% in order). So did an earlier version, whose cases guided its changes. It ran at its own doses, on flat faces, and is fitted to no case, but wasn't built blind to any. Growth counted, self-limited or not, at any temperature that the paper tried, unless one foreign solid stayed favoured. The figures are rev-vdW-DF2's. Its new cases are too few for a pass. Of 6 processes that grew the metal, it grew it in 3, but all of those are just old cases with one more dose. In 6 that grew an oxide or a nitride, it grew no metal, but nothing else either. For 7 precursors, its temperatures of decomposition were a mean 219 K from the published ones (42% of the absolute temperature; +162 K with its sign), or 120 K (23%; +40 K) if their carbon can become graphite, against 85 K for guessing their median. Many of the published ones are only upper bounds, and one is disputed. On the old cases, which are no test of the changes, it grew the metal in 19 of the 24 that did (RPBE in 4, and rev-vdW-DF2 in 2 if every adsorbate crowds every other), and wrongly in 3 of the 11 that didn't. It was off by 78 K (16%; +58 K) in 18 lowest reported temperatures of growth, against 47 K for guessing, and by 267 K (50%; +255 K) in 8 of decomposition, or 126 K (24%; +37 K) with graphite, against 86 K. Temperatures outside 50 to 650 °C count as those ends, and without graphite 9 of the 15 precursors didn't decompose below 650 °C. Most of the processes that grew the metal burn the ligands of Ru, Rh or Ir, and none confirms the model's growth from a chloride, or of a silicide or an aluminide. The model also missed our pass mark on published processes for Co, Cu, Ni, Pt, W and four nitrides, with no silicide or aluminide among them. They were listed beforehand, but the model was then changed after runs on closely related cycles, and a few weren't calculated. In rev-vdW-DF2 it grew the metal in 13 of 15 that did (7 if every adsorbate crowds every other, and 4 in RPBE), though two of those were only a Cu precursor's own decomposition. The count stayed at 13 until more of nitrogen's steps were added, which made it 14, but that came after these results had been seen, so the gain is no test. It grew the metal in just 2 of 12 more that had been set aside as poorer tests. It grew a conducting nitride in 2 of 10 that did, and only from 450 °C. Of 28 that gave an oxide, another nitride or nothing, it wrongly grew the conductor in 11 (4 with that crowding), and nothing in 14. With O₂ or O₃ as the only co-reactant, all 12 processes of Co, Cu, Ni and W really gave oxides, but it gave the metal in 7. It was off by a mean 122 K (23% of the absolute temperature; +89 K with its sign) in 11 lowest reported temperatures of growth, most of all on the nitrides, against 79 K for guessing their median. In 11 temperatures of decomposition, many only bounds and none on Cu or Ni, it was off by 264 K (51%; +264 K), or 135 K (26%; +84 K) with graphite, against 66 K. Those figures count as 650 °C the 2 that didn't grow below that, and the 7 that didn't decompose (1 with graphite)."], "members": [{"member": "CoSi(100)", "note": "No temperature can be given in RPBE. At 525 to 550 °C in optB88-vdW the deposit rises in step with the precursor's dose, though the precursor alone deposits almost nothing. That run has only the shared steps, and may crowd the precursor's own O, N or Si differently, so either result may be false. The precursor's carbon has no sink in the model's main runs, so any that stays shuts the face, and limits the growth by assumption. A lack of deposition by the precursor alone, or a window's upper end, is therefore no sign that it's stable. In the other limit, if its carbon can also become graphite with no barrier, which may be too easy, the precursor alone first goes on depositing at 275 °C in rev-vdW-DF2. Only bare C atoms and chains become graphite, so any other fragments can jam the face, and delay that by over 100 K.", "rev-vdW-DF2": 548.0, "r²SCAN+rVV10": 573.0, "optB88-vdW": 573.0}, {"member": "CoSi₂(110)", "note": "No temperature can be given in RPBE. With shared crowding, none. The precursor's carbon has no sink in the model's main runs, so any that stays shuts the face, and limits the growth by assumption. A lack of deposition by the precursor alone, or a window's upper end, is therefore no sign that it's stable. In the other limit, if its carbon can also become graphite with no barrier, which may be too easy, the precursor alone first goes on depositing at 500 °C in rev-vdW-DF2. Only bare C atoms and chains become graphite, so any other fragments can jam the face, and delay that by over 100 K.", "rev-vdW-DF2": 773.0, "r²SCAN+rVV10": 848.0, "optB88-vdW": 773.0}, {"member": "CoSi₂(111)", "note": "No temperature can be given in rev-vdW-DF2, r²SCAN+rVV10 and RPBE. Any metal from the precursor by itself grows at this compound face's rates, though it would soon cover the face, so such growth may be false. The precursor's carbon has no sink in the model's main runs, so any that stays shuts the face, and limits the growth by assumption. A lack of deposition by the precursor alone, or a window's upper end, is therefore no sign that it's stable. In the other limit, if its carbon can also become graphite with no barrier, which may be too easy, the precursor alone still stops up to 650 °C in rev-vdW-DF2. Other residues, or fragments that don't reach bare C, can still shut the face, so that is no sign of stability either.", "optB88-vdW": 873.0}], "agreement": {"margin": 25.0, "all methods": {"on_each_member's_sign": {"agree": 2, "disagree": 0}, "on_each_pair's_order": {"agree": 1, "disagree": 0}}, "rev-vdW-DF2 against optB88-vdW": {"on_each_member's_sign": {"agree": 2, "disagree": 0}, "on_each_pair's_order": {"agree": 1, "disagree": 0}, "mean_difference": -12.5, "mean_absolute_difference_as_percent_of_the_mean_size": 1.9, "mean_absolute_difference_in_changes_between_members_as_percent_of_their_mean_size": 12.5}, "r²SCAN+rVV10 against optB88-vdW": {"on_each_member's_sign": {"agree": 2, "disagree": 0}, "on_each_pair's_order": {"agree": 1, "disagree": 0}, "mean_difference": 37.5, "mean_absolute_difference_as_percent_of_the_mean_size": 5.6, "mean_absolute_difference_in_changes_between_members_as_percent_of_their_mean_size": 37.5}}}, {"quantity": "the width of the film's window of self-limited growth up to 400 °C, in K (25 for each temperature in it)", "methods_and_checks": ["Our own mean-field simulations of thermal ALD on one face of the film, every 25 °C from 50 to 650 °C, with rate constants from plane-wave DFT: rev-vdW-DF2's structures and vibrations, and each functional's single points. Doses are 10 Pa of the precursor for 2 s and 100 Pa of each co-reactant for 10 s. optB88-vdW is close kin to rev-vdW-DF2, and RPBE has no dispersion, which can give a molecule a false barrier to landing. The model has only the film's own surface and buries free carbon only where a quantity says so, so it can miss the decomposition that ends a real window. It assumes that by-products never return, so that an uphill cycle can run, that a dose of Si or B limits itself, and that just one layer of a compound film can react in a cycle, and mixes freely. It also assumes that H and a co-reactant's own species don't crowd the precursor's, though in DFT's layers they do. Many windows rest on that, so a note gives rev-vdW-DF2's value with shared crowding where it differs. Each cycle has its own list of steps, whose choice can change a carbon-bearing precursor's growth hundreds of times, and decide whether there is any. A full layer can jam, since a step's products need their whole size in it, which can give a false lack of growth. Growth can be very sensitive to those sizes: making one residue 7% smaller cut one cycle's a hundredfold, and giving fragments that differ only in H their own sizes, in place of one, moved some onsets by over 200 K, in several functionals alike. Growth counts as the film's where it's near its composition, the precursor doesn't go on depositing with its residues, and no one foreign solid stays favoured, with over one atom a nm² of its foreign elements on the face, through all the doses (in unlimited growth, the precursor's) of the last cycle, or of most of the last ones where they swing. One usually is after some dose, so a real film may be impure. Growth doesn't count as self-limited where a longer dose of the precursor, or of a co-reactant with Al or Zn, was found to raise the deposit steeply, to several layers. All four functionals put every checked deposition from a halide, a carbonyl or RuO4 too far uphill, by about half of its enthalpy's mean size, so a lack of growth, or etching, may be false even where they agree. This model missed our pass mark against published processes (70% of each outcome right, and temperatures within 50 K, better than guessing their median and 75% in order). So did an earlier version, whose cases guided its changes. It ran at its own doses, on flat faces, and is fitted to no case, but wasn't built blind to any. Growth counted, self-limited or not, at any temperature that the paper tried, unless one foreign solid stayed favoured. The figures are rev-vdW-DF2's. Its new cases are too few for a pass. Of 6 processes that grew the metal, it grew it in 3, but all of those are just old cases with one more dose. In 6 that grew an oxide or a nitride, it grew no metal, but nothing else either. For 7 precursors, its temperatures of decomposition were a mean 219 K from the published ones (42% of the absolute temperature; +162 K with its sign), or 120 K (23%; +40 K) if their carbon can become graphite, against 85 K for guessing their median. Many of the published ones are only upper bounds, and one is disputed. On the old cases, which are no test of the changes, it grew the metal in 19 of the 24 that did (RPBE in 4, and rev-vdW-DF2 in 2 if every adsorbate crowds every other), and wrongly in 3 of the 11 that didn't. It was off by 78 K (16%; +58 K) in 18 lowest reported temperatures of growth, against 47 K for guessing, and by 267 K (50%; +255 K) in 8 of decomposition, or 126 K (24%; +37 K) with graphite, against 86 K. Temperatures outside 50 to 650 °C count as those ends, and without graphite 9 of the 15 precursors didn't decompose below 650 °C. Most of the processes that grew the metal burn the ligands of Ru, Rh or Ir, and none confirms the model's growth from a chloride, or of a silicide or an aluminide. The model also missed our pass mark on published processes for Co, Cu, Ni, Pt, W and four nitrides, with no silicide or aluminide among them. They were listed beforehand, but the model was then changed after runs on closely related cycles, and a few weren't calculated. In rev-vdW-DF2 it grew the metal in 13 of 15 that did (7 if every adsorbate crowds every other, and 4 in RPBE), though two of those were only a Cu precursor's own decomposition. The count stayed at 13 until more of nitrogen's steps were added, which made it 14, but that came after these results had been seen, so the gain is no test. It grew the metal in just 2 of 12 more that had been set aside as poorer tests. It grew a conducting nitride in 2 of 10 that did, and only from 450 °C. Of 28 that gave an oxide, another nitride or nothing, it wrongly grew the conductor in 11 (4 with that crowding), and nothing in 14. With O₂ or O₃ as the only co-reactant, all 12 processes of Co, Cu, Ni and W really gave oxides, but it gave the metal in 7. It was off by a mean 122 K (23% of the absolute temperature; +89 K with its sign) in 11 lowest reported temperatures of growth, most of all on the nitrides, against 79 K for guessing their median. In 11 temperatures of decomposition, many only bounds and none on Cu or Ni, it was off by 264 K (51%; +264 K), or 135 K (26%; +84 K) with graphite, against 66 K. Those figures count as 650 °C the 2 that didn't grow below that, and the 7 that didn't decompose (1 with graphite)."], "members": [{"member": "CoSi(100)", "note": "At 525 to 550 °C in optB88-vdW the deposit rises in step with the precursor's dose, though the precursor alone deposits almost nothing. That run has only the shared steps, and may crowd the precursor's own O, N or Si differently, so either result may be false. The precursor's carbon has no sink in the model's main runs, so any that stays shuts the face, and limits the growth by assumption. A lack of deposition by the precursor alone, or a window's upper end, is therefore no sign that it's stable. In the other limit, if its carbon can also become graphite with no barrier, which may be too easy, the precursor alone first goes on depositing at 275 °C in rev-vdW-DF2. Only bare C atoms and chains become graphite, so any other fragments can jam the face, and delay that by over 100 K. Growth counts as self-limited at 575 to 600 °C in optB88-vdW, but may not be saturated, since at up to 100 K less the deposit rises steeply with a longer dose.", "rev-vdW-DF2": 0.0, "r²SCAN+rVV10": 0.0, "optB88-vdW": 0.0, "RPBE": 0.0}, {"member": "CoSi₂(110)", "note": "The precursor's carbon has no sink in the model's main runs, so any that stays shuts the face, and limits the growth by assumption. A lack of deposition by the precursor alone, or a window's upper end, is therefore no sign that it's stable. In the other limit, if its carbon can also become graphite with no barrier, which may be too easy, the precursor alone first goes on depositing at 500 °C in rev-vdW-DF2. Only bare C atoms and chains become graphite, so any other fragments can jam the face, and delay that by over 100 K.", "rev-vdW-DF2": 0.0, "r²SCAN+rVV10": 0.0, "optB88-vdW": 0.0, "RPBE": 0.0}, {"member": "CoSi₂(111)", "note": "Any metal from the precursor by itself grows at this compound face's rates, though it would soon cover the face, so such growth may be false. The precursor's carbon has no sink in the model's main runs, so any that stays shuts the face, and limits the growth by assumption. A lack of deposition by the precursor alone, or a window's upper end, is therefore no sign that it's stable. In the other limit, if its carbon can also become graphite with no barrier, which may be too easy, the precursor alone still stops up to 650 °C in rev-vdW-DF2. Other residues, or fragments that don't reach bare C, can still shut the face, so that is no sign of stability either.", "rev-vdW-DF2": 0.0, "r²SCAN+rVV10": 0.0, "optB88-vdW": 0.0, "RPBE": 0.0}], "agreement": {"margin": 25.0, "all methods but RPBE": {"on_each_member's_sign": {"agree": 0, "disagree": 0, "too_close_to_tell": 3}, "on_each_pair's_order": {"agree": 0, "disagree": 0, "too_close_to_tell": 3}}, "all methods": {"on_each_member's_sign": {"agree": 0, "disagree": 0, "too_close_to_tell": 3}, "on_each_pair's_order": {"agree": 0, "disagree": 0, "too_close_to_tell": 3}}, "r²SCAN+rVV10 against rev-vdW-DF2": {"on_each_member's_sign": {"agree": 0, "disagree": 0, "too_close_to_tell": 3}, "on_each_pair's_order": {"agree": 0, "disagree": 0, "too_close_to_tell": 3}, "mean_difference": 0.0, "mean_absolute_difference_as_percent_of_the_mean_size": null, "mean_absolute_difference_in_changes_between_members_as_percent_of_their_mean_size": null}, "optB88-vdW against rev-vdW-DF2": {"on_each_member's_sign": {"agree": 0, "disagree": 0, "too_close_to_tell": 3}, "on_each_pair's_order": {"agree": 0, "disagree": 0, "too_close_to_tell": 3}, "mean_difference": 0.0, "mean_absolute_difference_as_percent_of_the_mean_size": null, "mean_absolute_difference_in_changes_between_members_as_percent_of_their_mean_size": null}, "RPBE against rev-vdW-DF2": {"on_each_member's_sign": {"agree": 0, "disagree": 0, "too_close_to_tell": 3}, "on_each_pair's_order": {"agree": 0, "disagree": 0, "too_close_to_tell": 3}, "mean_difference": 0.0, "mean_absolute_difference_as_percent_of_the_mean_size": null, "mean_absolute_difference_in_changes_between_members_as_percent_of_their_mean_size": null}}}]}